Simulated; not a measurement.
{"material": "P-3m1 Sb₂Te(0001) on Cmc2₁ BaZnF₄(110)", "family": "metals on semiconductors and insulators", "design": {"substrate": "BaZnF4", "film": "Sb2Te", "fit": 1}, "method": "One abrupt interface between two stoichiometric slabs in vacuum, at 0 K, with the film strained to the substrate. Indices are on the axes of each space group's standard setting. Each crystal was relaxed beforehand in r²SCAN+rVV10 in VASP. The learned potential PET-MAD ranked its faces and endings, and with D3 chose the arrangement, and but for magnetic metals and some other magnets set the film's thinning and inner displacements and each slab's far face, which DFT holds as they are. r²SCAN+rVV10 in our DFT code (PAW, 480 eV, dipole correction) relaxed up to 6 Å on each side of the interface, and the same atoms of each slab alone, for up to three pairs of endings. The values are those of the pair with the highest work of separation less the cost of its two cuts, which is the potential's less what the bare slabs gain in DFT. Band edges are those of the unstrained bulk crystals in HSE06, plus any spin–orbit shift from r²SCAN in VASP, lined up by the atoms' potentials in each slab's middle, and followed to the interface along any field there.", "check_against_measurements": {"summary": "The barriers were compared with published measurements on 249 pairs, whatever face was measured and with a pair's two barriers related by its measured gap, and were 0.45 eV off for electrons and 0.53 for holes (root mean square), with the largest misses on wide gaps. Their differences between two substrates under one metal beat predicting none, though for electrons only narrowly without the gaps of over 5 eV, but those between two metals on one substrate didn't: they were 0.44 eV off against 0.38, though 70% of those measured at 0.2 eV or more had the right sign. The works were compared with those of 62 pairs, mostly from liquid drops on ceramics or glass and then raised by 28% (the median by which the solid metals' calculated surface energies exceed their liquids' measured surface tensions), and were 0.76 J/m² too high on average, most of all on nitrides, SiC and diamond, and their differences were worse than predicting none (1.04 against 0.54 J/m²). The dipole is unchecked. Where two metals' barriers were calculated to differ by 0.65 eV or more, the measured difference was typically a third of that, so a ranking of metals is the calculation's, and may not hold in real contacts. The 25 electron barriers that were calculated at 0.6 eV or less, with 1.5 eV or more for holes, were 0.5 eV too low on average. About a fifth of the library was added after this comparison: most of its magnets, ordered alloys and semimetals, every crystal of over 24 atoms, and those with Pr, Nd or a noble gas. Eleven electron barriers with those metals, seven of them Cr's, were then 0.77 eV off, or 0.43 without Cr on BN, which was 2.2 eV too low. Three more were stopped unfinished.", "properties": {"electron barrier": {"bar": "missed, with an error in a change of substrate of 0.63 eV, against a bar of 0.40 and 1.31 for predicting no change", "least_change_taken_as_resolved": "0.65 eV"}, "hole barrier": {"bar": "missed, with an error in a change of substrate of 0.80 eV, against a bar of 0.40 and 1.71 for predicting no change", "least_change_taken_as_resolved": "0.8 eV"}}, "failed": {"a barrier's change between two metals on one substrate": "an error of 0.44 eV, against a bar of 0.40 and 0.38 for predicting no change", "work of separation": "an error in a change of 1.04 J/m², against a bar of 0.45 and 0.54 for predicting no change"}}, "known_limit": "Against measurements of liquid metals on crystals with a gap, this method's works of separation did worse than predicting no change. They are those of ideal, clean faces, and can be many times the measured ones, above all on diamond, SiC and nitrides. Our DFT code often warns that a k-mesh, which is shifted off Γ, lacks the crystal's symmetry. For 107 bulk crystals with that warning, the HSE06 gaps were within 0.1 eV of VASP's. Its effect on the slabs is untested.", "warnings": ["Nothing tests how far the two crystals would react in time, or whether this interface could be grown. Other faces, endings or oxygen contents can give very different values."], "caution": "Some of these results are doubtful; see the notes after them.", "substrate": {"formula": "BaZnF4", "space_group": "Cmc2_1", "lattice_lengths_A": [4.213, 14.326, 5.765], "face": "(110)", "cells_in_the_ending": 1, "outer_planes_before_relaxing": "F, Zn at 0.5 Å, F₂ at 0.9 Å, BaF at 1.7 Å (the cut goes through a plane of ZnF₂, and leaves it partly filled, with F)", "on_the_relaxed_bare_face": "each element's outermost atom lies at a depth of 0.0 Å for F, 0.7 Å for Zn and 1.6 Å for Ba", "hse06_gap_eV": 7.17, "r2scan_rvv10_gap_without_spin_orbit_coupling_eV": 5.39, "spin_orbit_coupling_included": true, "bare_ionisation_energy_eV": 8.86, "bare_electron_affinity_eV": 1.69}, "film": {"formula": "Sb2Te", "space_group": "P-3m1", "lattice_lengths_A": [4.316, 4.316, 17.768], "face": "(0001)", "cells_in_the_ending": 1, "outer_planes_before_relaxing": "Sb, Sb at 1.5 Å", "on_the_relaxed_bare_face": "each element's outermost atom lies at a depth of 0.0 Å for Sb and 7.9 Å for Te", "note": "The lattice lengths are the unstrained crystal's, and the bare levels the strained film's.", "bare_work_function_eV": 4.32}, "fit": "8 cells of Sb₂Te(0001) on 3 of BaZnF₄(110), with [1-100] along [1-10], in 129.1 Å² and 252 atoms; the film is strained by +0.2% and −0.1% in the plane and +0.2% along its normal", "values": {"electron_barrier_eV": 2.99, "hole_barrier_eV": 4.18, "work_of_separation_J_per_m2": 0.28, "shortest_distance_across_A": 2.86, "interface_dipole_eV": -0.36}, "standard_errors": {"electron_barrier_eV": 0.17, "hole_barrier_eV": 0.17, "interface_dipole_eV": 0.17}, "definitions": {"electron_barrier_eV": "The substrate's conduction edge less the Fermi level.", "hole_barrier_eV": "The Fermi level less the substrate's valence edge.", "work_of_separation_J_per_m2": "The energy to part the interface into two relaxed slabs, with the film still strained.", "shortest_distance_across_A": "The shortest distance between an atom of the substrate and one of the film.", "interface_dipole_eV": "How far joining raises the film's levels against the substrate's, from where a common vacuum level puts them.", "standard_errors": "Rough allowances for tied endings, a field in a slab, charge in r²SCAN's bands or a semimetal's gap on the k-mesh. They aren't statistical, and leave out the method's own error."}, "search": ["the learned potential PET-MAD, with D3's dispersion, relaxed 64 placings of 4 pairs of endings, and has a work of separation of 0.32 J/m² for this one", "BaZnF₄ ends, before relaxing and in one cell of its face, in F, Zn at 0.5 Å, F₂ at 0.9 Å, BaF at 1.7 Å (the cut goes through a plane of ZnF₂, and leaves it partly filled, with F)", "Sb₂Te ends, before relaxing and in one cell of its face, in Sb, Sb at 1.5 Å"], "other_endings": ["in the same DFT with Sb₂Te ending in Te, Sb at 1.7 Å, which ranks 0.03 J/m² behind: electron barrier 2.98 eV, hole barrier 4.19 eV, dipole −0.28 eV and work of separation 0.25 J/m², with a bare work function of 4.39 eV for Sb₂Te and Te–Zn nearest across (its joined cell's furthest atom, of F, moved 1.12 Å)", "in the same DFT with BaZnF₄ ending in BaF, F₂ at 1.0 Å, ZnF at 1.5 Å, ZnF at 1.9 Å, which ranks 0.11 J/m² behind: electron barrier 3.22 eV, hole barrier 3.94 eV, dipole +0.65 eV and work of separation 0.24 J/m², with a bare ionisation energy of 7.61 eV for BaZnF₄ and Sb–F nearest across (its joined cell's furthest atom, of F, moved 0.41 Å)"], "bonding": "shortest distance across 2.86 Å (Sb–Zn, the film's atom first); contacts within 1.17 times their covalent radii and 0.7 Å of both atoms' shortest: Sb–Zn 1.5 per nm² at 2.86–3.00 Å, Sb–Ba 1.5 per nm² at 3.79–3.81 Å", "structure": {"cell_A": [[0.0, 7.467, 0.0], [-17.294, 0.0, 0.0], [0.0, 0.0, 51.2]], "symbols": "F Zn F F Ba F F Ba F F Zn F F Zn F F Ba F F Ba F F Zn F F Zn F F Ba F F Ba F F Zn F F Zn F F Ba F F Ba F F Zn F F Zn F F Ba F F Ba F F Zn F F Zn F F Ba F F Ba F F Zn F F Zn F F Ba F F Ba F F Zn F F Zn F F Ba F F Ba F F Zn F F Zn F F Ba F F Ba F F Zn F F Zn F F Ba F F Ba F F Zn F F Zn F F Ba F F Ba F F Zn F F Zn F F Ba F F Ba F F Zn F F Zn F F Ba F F Ba F F Zn F F Zn F F Ba F F Ba F F Zn F F Zn F F Ba F F Ba F F Zn F Te Sb Te Sb Te Sb Sb Sb Sb Te Sb Te Sb Te Sb Sb Sb Sb Te Sb Te Sb Te Sb Sb Sb Sb Te Sb Te Sb Te Sb Sb Sb Sb Te Sb Te Sb Te Sb Sb Sb Sb Te Sb Te Sb Te Sb Sb Sb Sb Te Sb Te Sb Te Sb Sb Sb Sb Te Sb Te Sb Te Sb Sb Sb Sb", "substrate_atoms": 180, "positions_from_the_learned_potential_A": [[-8.76, 2.72, 6.64], [-8.71, 1.02, 7.36], [-7.29, 7.26, 7.47], [-10.01, 7.12, 7.52], [-8.54, 4.8, 8.23], [-6.17, 3.62, 8.73], [-8.88, 1.68, 9.26], [-5.77, 0.74, 9.45], [-7.15, 6.07, 10.08], [-10.16, 5.63, 10.1], [-5.98, 4.51, 10.53], [-7.9, 3.75, 10.85], [-10.71, 2.93, 11.1], [-8.85, 2.1, 11.32], [-7.29, 0.97, 11.59], [-10.05, 0.55, 11.7], [-8.67, 5.9, 12.34], [-6.01, 4.96, 12.64], [-8.89, 2.84, 13.26], [-5.78, 1.91, 13.54], [-7.17, 7.25, 14.16], [-10.18, 6.86, 14.28], [-5.97, 5.72, 14.61], [-7.83, 4.88, 14.86], [-10.72, 4.11, 15.08], [-8.86, 3.27, 15.33], [-7.29, 2.13, 15.67], [-10.05, 1.74, 15.78], [-8.66, 7.08, 16.41], [-6.01, 6.15, 16.68], [-8.89, 4.03, 17.3], [-5.78, 3.1, 17.58], [-7.17, 0.97, 18.2], [-10.18, 0.58, 18.32], [-5.97, 6.91, 18.65], [-7.83, 6.07, 18.9], [-10.72, 5.3, 19.13], [-8.86, 4.45, 19.37], [-7.29, 3.32, 19.71], [-10.05, 2.93, 19.82], [-8.66, 0.8, 20.45], [-6.01, 7.34, 20.72], [-8.89, 5.21, 21.35], [-5.76, 4.28, 21.62], [-7.17, 2.16, 22.29], [-10.15, 1.72, 22.41], [-5.97, 0.63, 22.64], [-7.81, 7.25, 22.92], [-10.76, 6.44, 23.16], [-8.84, 5.64, 23.41], [-7.29, 4.49, 23.81], [-10.04, 4.09, 23.88], [-8.63, 1.99, 24.53], [-5.98, 1.05, 24.79], [-8.91, 6.43, 25.26], [-5.82, 5.55, 25.65], [-7.14, 3.18, 26.45], [-10.12, 2.94, 26.52], [-5.81, 1.83, 26.64], [-11.29, 0.01, 27.35], [-2.99, 2.72, 6.64], [-2.95, 1.02, 7.36], [-1.52, 7.26, 7.47], [-4.25, 7.12, 7.52], [-2.78, 4.8, 8.23], [-0.41, 3.62, 8.73], [-3.11, 1.68, 9.26], [-0.0, 0.74, 9.45], [-1.38, 6.07, 10.08], [-4.39, 5.63, 10.1], [-0.21, 4.51, 10.53], [-2.13, 3.75, 10.85], [-4.95, 2.93, 11.1], [-3.09, 2.1, 11.32], [-1.52, 0.97, 11.59], [-4.29, 0.55, 11.7], [-2.9, 5.9, 12.34], [-0.25, 4.96, 12.64], [-3.13, 2.84, 13.26], [-0.01, 1.91, 13.54], [-1.41, 7.25, 14.16], [-4.41, 6.86, 14.28], [-0.21, 5.72, 14.61], [-2.07, 4.88, 14.86], [-4.95, 4.11, 15.08], [-3.09, 3.27, 15.33], [-1.53, 2.13, 15.67], [-4.29, 1.74, 15.78], [-2.89, 7.08, 16.41], [-0.25, 6.15, 16.68], [-3.13, 4.03, 17.3], [-0.01, 3.1, 17.58], [-1.41, 0.97, 18.2], [-4.41, 0.58, 18.32], [-0.21, 6.91, 18.65], [-2.07, 6.07, 18.9], [-4.95, 5.3, 19.13], [-3.09, 4.45, 19.37], [-1.53, 3.32, 19.71], [-4.29, 2.93, 19.82], [-2.89, 0.8, 20.45], [-0.25, 7.34, 20.72], [-3.13, 5.21, 21.35], [-0.04, 4.3, 21.63], [-1.39, 2.16, 22.3], [-4.4, 1.76, 22.4], [-0.2, 0.6, 22.67], [-2.06, 7.25, 22.91], [-5.05, 6.44, 23.12], [-3.12, 5.7, 23.49], [-1.55, 4.56, 23.91], [-4.3, 4.15, 23.92], [-2.87, 2.02, 24.52], [-0.18, 1.1, 24.72], [-3.42, 6.65, 25.25], [-17.13, 5.23, 25.75], [-1.35, 3.02, 26.51], [-4.39, 3.05, 26.49], [-0.06, 1.61, 26.66], [-6.08, 0.15, 27.43], [-14.52, 2.72, 6.64], [-14.48, 1.02, 7.36], [-13.05, 7.26, 7.47], [-15.78, 7.12, 7.52], [-14.31, 4.8, 8.23], [-11.94, 3.62, 8.73], [-14.64, 1.68, 9.26], [-11.53, 0.74, 9.45], [-12.91, 6.07, 10.08], [-15.92, 5.63, 10.1], [-11.74, 4.51, 10.53], [-13.66, 3.75, 10.85], [-16.48, 2.93, 11.1], [-14.62, 2.1, 11.32], [-13.05, 0.97, 11.59], [-15.82, 0.55, 11.7], [-14.43, 5.9, 12.34], [-11.78, 4.96, 12.64], [-14.66, 2.84, 13.26], [-11.54, 1.91, 13.54], [-12.94, 7.25, 14.16], [-15.94, 6.86, 14.28], [-11.74, 5.72, 14.61], [-13.6, 4.88, 14.86], [-16.48, 4.11, 15.08], [-14.62, 3.27, 15.33], [-13.06, 2.13, 15.67], [-15.82, 1.74, 15.78], [-14.42, 7.08, 16.41], [-11.78, 6.15, 16.68], [-14.66, 4.03, 17.3], [-11.54, 3.1, 17.58], [-12.94, 0.97, 18.2], [-15.94, 0.58, 18.32], [-11.74, 6.91, 18.65], [-13.6, 6.07, 18.9], [-16.48, 5.3, 19.13], [-14.62, 4.45, 19.37], [-13.06, 3.32, 19.71], [-15.82, 2.93, 19.82], [-14.42, 0.8, 20.45], [-11.78, 7.34, 20.72], [-14.66, 5.21, 21.35], [-11.56, 4.29, 21.62], [-12.91, 2.15, 22.29], [-15.92, 1.71, 22.38], [-11.73, 0.6, 22.65], [-13.57, 7.24, 22.91], [-16.54, 6.42, 23.18], [-14.62, 5.65, 23.44], [-13.04, 4.53, 23.84], [-15.78, 4.06, 23.86], [-14.39, 1.96, 24.49], [-11.77, 0.99, 24.79], [-14.76, 6.45, 25.29], [-11.41, 5.41, 25.68], [-12.86, 3.13, 26.39], [-15.88, 2.82, 26.51], [-11.58, 1.74, 26.66], [-0.37, 7.29, 27.19], [-14.9, 0.28, 44.56], [-17.06, 6.51, 42.88], [-14.9, 5.27, 40.92], [-14.9, 0.29, 39.0], [-17.07, 6.51, 37.31], [-14.9, 5.27, 34.75], [-14.9, 0.3, 33.24], [-17.07, 6.52, 30.95], [-14.93, 5.3, 29.42], [-1.93, 0.28, 44.56], [-4.09, 6.51, 42.88], [-1.93, 5.27, 40.92], [-1.93, 0.29, 39.0], [-4.1, 6.51, 37.31], [-1.93, 5.27, 34.75], [-1.94, 0.29, 33.24], [-4.09, 6.52, 30.94], [-1.93, 5.28, 29.42], [-17.07, 4.02, 44.56], [-1.93, 2.78, 42.88], [-17.07, 1.53, 40.92], [-17.07, 4.02, 39.0], [-1.93, 2.78, 37.31], [-17.07, 1.53, 34.75], [-17.07, 4.03, 33.25], [-1.96, 2.83, 30.98], [-17.05, 1.6, 29.55], [-6.26, 0.28, 44.56], [-8.41, 6.51, 42.88], [-6.26, 5.27, 40.92], [-6.26, 0.29, 39.0], [-8.42, 6.51, 37.31], [-6.26, 5.27, 34.75], [-6.26, 0.29, 33.24], [-8.41, 6.53, 30.91], [-6.24, 5.24, 29.46], [-4.1, 4.02, 44.56], [-6.25, 2.78, 42.88], [-4.1, 1.53, 40.92], [-4.1, 4.02, 39.0], [-6.26, 2.78, 37.31], [-4.1, 1.53, 34.75], [-4.1, 4.03, 33.24], [-6.26, 2.75, 30.93], [-4.06, 1.54, 29.44], [-10.58, 0.28, 44.56], [-12.74, 6.51, 42.88], [-10.58, 5.27, 40.92], [-10.58, 0.29, 39.0], [-12.74, 6.51, 37.31], [-10.58, 5.27, 34.75], [-10.58, 0.29, 33.24], [-12.74, 6.53, 30.92], [-10.58, 5.25, 29.45], [-8.42, 4.02, 44.56], [-10.58, 2.78, 42.88], [-8.42, 1.53, 40.92], [-8.42, 4.02, 39.0], [-10.58, 2.78, 37.31], [-8.42, 1.53, 34.75], [-8.42, 4.02, 33.24], [-10.55, 2.77, 30.95], [-8.42, 1.54, 29.37], [-12.74, 4.02, 44.56], [-14.9, 2.78, 42.88], [-12.74, 1.53, 40.92], [-12.74, 4.02, 39.0], [-14.9, 2.78, 37.31], [-12.74, 1.53, 34.75], [-12.74, 4.03, 33.24], [-14.89, 2.86, 30.99], [-12.76, 1.58, 29.48]], "relaxed_positions_A": [[-8.76, 2.72, 6.64], [-8.71, 1.02, 7.36], [-7.29, 7.26, 7.47], [-10.01, 7.12, 7.52], [-8.54, 4.8, 8.23], [-6.17, 3.62, 8.73], [-8.88, 1.68, 9.26], [-5.77, 0.74, 9.45], [-7.15, 6.07, 10.08], [-10.16, 5.63, 10.1], [-5.98, 4.51, 10.53], [-7.9, 3.75, 10.85], [-10.71, 2.93, 11.1], [-8.85, 2.1, 11.32], [-7.29, 0.97, 11.59], [-10.05, 0.55, 11.7], [-8.67, 5.9, 12.34], [-6.01, 4.96, 12.64], [-8.89, 2.84, 13.26], [-5.78, 1.91, 13.54], [-7.17, 7.25, 14.16], [-10.18, 6.86, 14.28], [-5.97, 5.72, 14.61], [-7.83, 4.88, 14.86], [-10.72, 4.11, 15.08], [-8.86, 3.27, 15.33], [-7.29, 2.13, 15.67], [-10.05, 1.74, 15.78], [-8.66, 7.08, 16.41], [-6.01, 6.15, 16.68], [-8.89, 4.03, 17.3], [-5.78, 3.1, 17.58], [-7.17, 0.97, 18.2], [-10.18, 0.58, 18.32], [-5.97, 6.91, 18.65], [-7.83, 6.07, 18.9], [-10.72, 5.3, 19.13], [-8.86, 4.45, 19.37], [-7.29, 3.32, 19.71], [-10.05, 2.93, 19.82], [-8.66, 0.8, 20.45], [-6.01, 7.34, 20.72], [-8.89, 5.21, 21.35], [-5.76, 4.27, 21.63], [-7.17, 2.16, 22.27], [-10.16, 1.72, 22.4], [-5.97, 0.63, 22.65], [-7.82, 7.25, 22.9], [-10.75, 6.44, 23.17], [-8.83, 5.64, 23.4], [-7.28, 4.48, 23.8], [-10.02, 4.08, 23.85], [-8.65, 1.95, 24.54], [-5.97, 1.08, 24.74], [-8.88, 6.42, 25.25], [-5.82, 5.52, 25.64], [-7.17, 3.17, 26.41], [-10.16, 2.97, 26.48], [-5.82, 1.84, 26.62], [-11.21, 0.01, 27.26], [-2.99, 2.72, 6.64], [-2.95, 1.02, 7.36], [-1.52, 7.26, 7.47], [-4.25, 7.12, 7.52], [-2.78, 4.8, 8.23], [-0.41, 3.62, 8.73], [-3.11, 1.68, 9.26], [-0.0, 0.74, 9.45], [-1.38, 6.07, 10.08], [-4.39, 5.63, 10.1], [-0.21, 4.51, 10.53], [-2.13, 3.75, 10.85], [-4.95, 2.93, 11.1], [-3.09, 2.1, 11.32], [-1.52, 0.97, 11.59], [-4.29, 0.55, 11.7], [-2.9, 5.9, 12.34], [-0.25, 4.96, 12.64], [-3.13, 2.84, 13.26], [-0.01, 1.91, 13.54], [-1.41, 7.25, 14.16], [-4.41, 6.86, 14.28], [-0.21, 5.72, 14.61], [-2.07, 4.88, 14.86], [-4.95, 4.11, 15.08], [-3.09, 3.27, 15.33], [-1.53, 2.13, 15.67], [-4.29, 1.74, 15.78], [-2.89, 7.08, 16.41], [-0.25, 6.15, 16.68], [-3.13, 4.03, 17.3], [-0.01, 3.1, 17.58], [-1.41, 0.97, 18.2], [-4.41, 0.58, 18.32], [-0.21, 6.91, 18.65], [-2.07, 6.07, 18.9], [-4.95, 5.3, 19.13], [-3.09, 4.45, 19.37], [-1.53, 3.32, 19.71], [-4.29, 2.93, 19.82], [-2.89, 0.8, 20.45], [-0.25, 7.34, 20.72], [-3.13, 5.21, 21.35], [-0.04, 4.3, 21.63], [-1.4, 2.17, 22.28], [-4.4, 1.76, 22.39], [-0.21, 0.61, 22.68], [-2.06, 7.26, 22.91], [-5.05, 6.44, 23.11], [-3.12, 5.7, 23.48], [-1.55, 4.55, 23.89], [-4.28, 4.14, 23.89], [-2.89, 1.99, 24.53], [-0.16, 1.19, 24.69], [-3.41, 6.65, 25.23], [-17.15, 5.2, 25.74], [-1.38, 3.02, 26.48], [-4.43, 3.09, 26.45], [-0.08, 1.63, 26.68], [-6.13, 0.15, 27.34], [-14.52, 2.72, 6.64], [-14.48, 1.02, 7.36], [-13.05, 7.26, 7.47], [-15.78, 7.12, 7.52], [-14.31, 4.8, 8.23], [-11.94, 3.62, 8.73], [-14.64, 1.68, 9.26], [-11.53, 0.74, 9.45], [-12.91, 6.07, 10.08], [-15.92, 5.63, 10.1], [-11.74, 4.51, 10.53], [-13.66, 3.75, 10.85], [-16.48, 2.93, 11.1], [-14.62, 2.1, 11.32], [-13.05, 0.97, 11.59], [-15.82, 0.55, 11.7], [-14.43, 5.9, 12.34], [-11.78, 4.96, 12.64], [-14.66, 2.84, 13.26], [-11.54, 1.91, 13.54], [-12.94, 7.25, 14.16], [-15.94, 6.86, 14.28], [-11.74, 5.72, 14.61], [-13.6, 4.88, 14.86], [-16.48, 4.11, 15.08], [-14.62, 3.27, 15.33], [-13.06, 2.13, 15.67], [-15.82, 1.74, 15.78], [-14.42, 7.08, 16.41], [-11.78, 6.15, 16.68], [-14.66, 4.03, 17.3], [-11.54, 3.1, 17.58], [-12.94, 0.97, 18.2], [-15.94, 0.58, 18.32], [-11.74, 6.91, 18.65], [-13.6, 6.07, 18.9], [-16.48, 5.3, 19.13], [-14.62, 4.45, 19.37], [-13.06, 3.32, 19.71], [-15.82, 2.93, 19.82], [-14.42, 0.8, 20.45], [-11.78, 7.34, 20.72], [-14.66, 5.21, 21.35], [-11.56, 4.29, 21.63], [-12.92, 2.16, 22.28], [-15.93, 1.73, 22.36], [-11.73, 0.61, 22.67], [-13.59, 7.25, 22.89], [-16.55, 6.42, 23.17], [-14.62, 5.67, 23.44], [-13.03, 4.56, 23.83], [-15.76, 4.07, 23.84], [-14.43, 1.92, 24.5], [-11.78, 1.03, 24.76], [-14.79, 6.5, 25.27], [-11.39, 5.38, 25.68], [-12.89, 3.14, 26.35], [-15.9, 2.85, 26.49], [-11.62, 1.75, 26.66], [-0.45, 7.28, 27.08], [-14.91, 0.24, 44.55], [-17.06, 6.47, 42.87], [-14.9, 5.23, 40.91], [-14.91, 0.25, 38.99], [-17.07, 6.47, 37.3], [-14.91, 5.23, 34.74], [-14.91, 0.26, 33.22], [-17.08, 6.48, 30.9], [-14.91, 5.28, 29.35], [-1.93, 0.24, 44.55], [-4.09, 6.47, 42.87], [-1.93, 5.23, 40.91], [-1.94, 0.25, 38.99], [-4.1, 6.47, 37.3], [-1.94, 5.23, 34.74], [-1.93, 0.26, 33.23], [-4.1, 6.49, 30.88], [-1.95, 5.26, 29.35], [-17.07, 3.98, 44.55], [-1.93, 2.74, 42.87], [-17.07, 1.49, 40.91], [-17.07, 3.99, 38.99], [-1.94, 2.74, 37.3], [-17.07, 1.5, 34.74], [-17.07, 4.0, 33.23], [-1.98, 2.81, 30.93], [-17.06, 1.58, 29.52], [-6.26, 0.24, 44.55], [-8.42, 6.47, 42.87], [-6.26, 5.23, 40.91], [-6.26, 0.25, 38.99], [-8.42, 6.47, 37.3], [-6.26, 5.23, 34.74], [-6.26, 0.26, 33.23], [-8.41, 6.51, 30.86], [-6.26, 5.23, 29.4], [-4.1, 3.98, 44.55], [-6.25, 2.74, 42.87], [-4.1, 1.49, 40.91], [-4.1, 3.99, 38.99], [-6.26, 2.74, 37.3], [-4.1, 1.5, 34.74], [-4.1, 3.99, 33.23], [-6.28, 2.72, 30.86], [-4.07, 1.52, 29.37], [-10.58, 0.24, 44.55], [-12.74, 6.47, 42.87], [-10.58, 5.23, 40.91], [-10.58, 0.25, 38.99], [-12.74, 6.47, 37.3], [-10.58, 5.23, 34.74], [-10.58, 0.26, 33.23], [-12.74, 6.5, 30.88], [-10.57, 5.23, 29.39], [-8.42, 3.98, 44.55], [-10.58, 2.74, 42.87], [-8.42, 1.49, 40.91], [-8.42, 3.99, 38.99], [-10.58, 2.74, 37.3], [-8.42, 1.5, 34.74], [-8.42, 3.99, 33.22], [-10.54, 2.75, 30.9], [-8.44, 1.51, 29.29], [-12.74, 3.98, 44.55], [-14.9, 2.74, 42.87], [-12.74, 1.49, 40.91], [-12.74, 3.99, 38.99], [-14.91, 2.74, 37.3], [-12.74, 1.5, 34.74], [-12.74, 4.0, 33.23], [-14.89, 2.84, 30.94], [-12.76, 1.56, 29.43]], "largest_force_eV_per_A": 0.03}, "notes_on_the_results": {"warnings": ["BaZnF₄'s bare levels, and so the dipole, are those of its partly filled plane, and may be far from a real surface's. So may the line-up, where the crystals hardly bond.", "Sb₂Te has few states at its Fermi level, which its faces, strain or doping can therefore move, and it's calculated without spin–orbit coupling. On this k-mesh its slab shows a gap of 0.33 eV, within which that level is unsure, and the standard errors allow half of it.", "The joined cell has rearranged, moving an atom of F in BaZnF₄ by 1.3 Å, and another search could end elsewhere."]}, "run_times": ["structure search with the learned potential PET-MAD and D3 (252 atoms): 728 s on 16 vCPUs (AMD EPYC).", "r²SCAN+rVV10 potentials and edges of a bulk crystal in our DFT code (12 atoms): 6 s on 16 vCPUs (AMD EPYC).", "HSE06 band edges of a bulk crystal in our DFT code (12 atoms): 31 s on 16 vCPUs (Intel Xeon).", "r²SCAN+rVV10 relaxation of a slab in our DFT code, 7 runs (72 to 252 atoms): 111 to 3,273 s each on 16 vCPUs (Intel Xeon).", "r²SCAN+rVV10 single point of a slab in our DFT code, 3 runs (252 atoms): 354 to 645 s each on 60 vCPUs (Intel Xeon).", "r²SCAN+rVV10 single point of a slab in our DFT code, 4 runs (72 to 180 atoms): 88 to 643 s each on 16 vCPUs (Intel Xeon)."]}